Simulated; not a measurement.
{"reaction": "Ir(hfac)(CO)2 + CH3CH2I → Ir(C2H5)(hfac)I(CO)2", "what": "Oxidative addition in the gas: the metal inserts into the C–I bond of CH3CH2I.", "abbreviations": {"hfac": "hexafluoroacetylacetonate, C5HO2F6"}, "about": "One reaction of two uncharged molecules in the gas. The first is a precursor for atomic layer or chemical vapour deposition, a fragment of one or the product of its earlier exchanges, and the other a co-reactant, etchant, by-product or radical that it may meet. Such reactions run where doses overlap, and are only analogues of those on a surface. The reaction was listed by rule, so the same pair may react faster in another way, and its molecules may never have been made. Each is taken as a monomer, though some, such as BH3 and many of Al's, dimerise. Formulas show which atoms are joined, and no multiple bonds.", "method": {"program": "PySCF 2.15.1, in Gaussian basis sets with density fitting. Elements beyond Kr have scalar-relativistic core potentials, and lighter ones no relativity.", "search": "The learned potential OrbMol-v2 searched each molecule's shapes, conformers and spins. It sought the path from random guesses with the bonds half made, and by drawing the free molecules together, and followed each saddle down on both sides. Isomers of one complex are taken to interconvert freely.", "structures": "The lowest few forms of each molecule and the lowest path's saddles were relaxed in ωB97X-D3(BJ), in def2-TZVP with def2-SVP on C and H. So were that path's intermediates, and the reactants' complex and the deepest one where the potential binds them by over 34 kJ/mol, in one whole spin. That functional also gave the harmonic vibrations (by finite differences), the dipoles, the Mayer bond orders and the Hirshfeld charges, whose free atoms are spherical, spin-restricted Hartree–Fock ones.", "energies": "Single points on those structures in def2-TZVPD, with no counterpoise correction. ωB97M-V is the main method, and each molecule has the spin that is lowest in it. Open shells are unrestricted, and so is a singlet saddle, pair's complex or molecule with a partly filled d shell, where ωB97X-D3(BJ) finds that lower. Those states were tested for stability only in that functional, from which the others start. The d⁰ molecules of Cr, Ru and Os were tested too, unless a doubt says otherwise, but are taken as open shells only where all four functionals prefer that by 8 kJ/mol or more, since exact exchange favours it. Other singlet molecules are restricted and untested. r²SCAN has no exact exchange, and usually puts barriers too low. Spin–orbit coupling is left out, but for the levels of free O, OH and halogen atoms, which are from separate first-order PBE0 runs in our DFT code.", "thermal_terms": "Ideal gases at 1 bar, of rigid rotors with unscaled harmonic vibrations, each in one conformer. The entropy of modes under about 100 cm⁻¹ is damped by Grimme's formula. All the methods share these terms.", "rates": "Transition-state theory from the free reactants over each saddle, with Eckart's tunnelling. That is in series with their meeting, as hard spheres 5 Å across, and with the products' parting, by detailed balance with such a meeting (or for a single product, with its falling apart at kT/h). They're forward rates, in the limit of high pressure, with any complex in a steady state. An error of 10 kJ/mol changes one eightfold at 300 °C. The shared entropies' error can be tenfold too, and isn't in the spread."}, "known_errors": ["Against measurements on small molecules, ωB97M-V missed three of our five marks. Its reaction enthalpies are off by 7 kJ/mol on average (8%) in 27 cases with no transition metal, which passed, and by 20 (24%) in 14 with one, which missed. Its 16 rates of abstraction are off threefold on average, which passed. Its 12 other rates are off twentyfold, and their changes between like cases by 106%, which missed. The worst are its only two of transition metals: Ti(NMe2)4 with NH3 is ten million times too slow, for no known reason, and Fe(CO)4 with H2, which changes spin, 20,000 times too fast. Its 20 activation energies are off by 7 kJ/mol (42%), which missed. In that order CCSD(T), which lacks that Ti case, is off by 6%, 16%, elevenfold, eightfold and 21%. Four more cases have no calculated rate. Nearly all the rates are of silanes and germanes, and none is of Mo, W, Ru, Rh or Ir, nor of an exchange between centres, a silylation, an addition to an oxo or a transfer of O.", "In 47 random cases with a rate, most of them small, a separate search from other random starts gave one over ten times higher in 1 (2%), by 300,000 times, and over ten times lower in 2.", "DFT refines only the potential's lowest saddle for a stage, unless that fails. "], "molecules": {"Ir(hfac)(CO)2": {"spin": "singlet", "charges_e": ["Ir +0.10"], "dipole_D": 0.32, "symmetry_number": 2}, "CH3CH2I": {"spin": "singlet", "reacting_bonds": ["C–I 2.13 Å, order 1.03"], "charges_e": ["C -0.08"], "dipole_D": 1.91, "symmetry_number": 1}, "Ir(C2H5)(hfac)I(CO)2": {"spin": "singlet", "reacting_bonds": ["Ir–C 2.11 Å, order 0.82", "Ir–I 2.71 Å, order 0.68"], "charges_e": ["Ir +0.27"], "dipole_D": 4.39, "symmetry_number": 1}}, "the_parted_bond_in_the_product": "C–I 4.81 Å, order 0.16", "reaction_enthalpy_at_298_K_kJ_mol": {"ωB97M-V": -67.8, "PW6B95-D3(BJ)": -52.8, "PBE0-D3(BJ)": -63.6, "r²SCAN-D4": -69.8, "range": "17.0 kJ/mol, 27% of their mean size", "signs": "agree"}, "of_which_zero_point_kJ_mol": 4.2, "reaction_entropy_at_298_K_J_mol_K": -190.4, "ωB97M-V_reaction_free_energy_at_1_bar_kJ_mol": {"100 °C": 4.2, "200 °C": 24.4, "300 °C": 44.5, "400 °C": 64.5}, "paths": [{"whole_spin": "singlet", "tries": 176, "path": "The lowest found. A lower one may exist.", "stages": [{"saddle_between": "the reactants' complex and the product, by descents in DFT", "imaginary_mode_cm-1": "376i", "enthalpy_over_the_free_reactants_at_298_K_kJ_mol": {"ωB97M-V": 145.2, "PW6B95-D3(BJ)": 136.4, "PBE0-D3(BJ)": 138.8, "r²SCAN-D4": 129.1, "range": "16.1 kJ/mol, 12% of their mean size", "signs": "agree"}, "of_which_zero_point_kJ_mol": -5.3, "entropy_at_298_K_J_mol_K": -168.0, "parting": ["C–I 2.55 Å, order 0.61"], "forming": ["Ir–C 2.62 Å, order 0.34", "Ir–I 2.60 Å, order 0.65"], "charge_on_the_first_reactants_atoms_e": -0.23, "structure_Å": "Ir 0.00 0.00 0.00; C -0.16 1.67 0.87; O -0.24 2.67 1.41; C -1.57 0.27 -0.93; O -2.53 0.42 -1.53; O 1.87 -0.27 0.86; C 2.36 -1.21 1.58; C 1.74 -2.10 2.43; H 2.35 -2.85 2.93; C 0.32 -2.09 2.70; O -0.51 -1.31 2.26; C -0.17 -3.22 3.64; F 0.00 -4.42 3.05; F -1.46 -3.09 3.95; F 0.54 -3.23 4.79; C 3.88 -1.30 1.41; F 4.18 -1.55 0.11; F 4.45 -2.26 2.14; F 4.47 -0.13 1.73; C 0.90 0.14 -3.38; H 0.00 0.76 -3.23; H 0.62 -0.74 -3.97; H 1.62 0.74 -3.97; C 1.57 -0.21 -2.09; H 1.84 0.64 -1.46; H 2.41 -0.90 -2.16; I 0.35 -2.27 -1.22"}]}], "rates": {"°C": [100, 200, 300, 400], "log10_rate_constant_cm3_per_molecule_and_s": {"ωB97M-V": [-35.7, -31.4, -28.5, -26.5], "PW6B95-D3(BJ)": [-34.4, -30.4, -27.7, -25.9], "PBE0-D3(BJ)": [-34.8, -30.7, -28.0, -26.0], "r²SCAN-D4": [-33.4, -29.6, -27.1, -25.3], "range": [2.3, 1.8, 1.4, 1.2]}, "ωB97M-V_log10_chance_per_collision": [-26.0, -21.7, -19.0, -17.0], "ωB97M-V_limited_at_300_°C_by": "a saddle", "ωB97M-V_tunnelling_factor_at_the_highest_saddle": [1.1, 1.1, 1.0, 1.0]}, "doubts": ["A single product has to lose its energy in collisions, so at a reactor's low pressure the rate can be far lower, or the product may fall apart in another way.", "Only side-on paths were sought, and none by attack on the carbon's back or by radicals.", "Some of these results are doubtful; see the notes after them."], "notes_on_the_results": {"doubts": ["The product's values are for its lowest isomer, whose new ligands are 173° apart. The path may end in a higher isomer that has them side by side, and no way between the two was sought."]}, "run_times": ["search over shapes, conformers and spins, with the learned potential OrbMol-v2, 2 runs (8 to 19 atoms): 19 to 81 s each on 4 vCPUs (AMD EPYC).", "ωB97X-D3(BJ) relaxations and vibrations, and single points in four functionals, in PySCF, 2 runs (19 to 27 atoms): 2,594 to 23,704 s each on 32 vCPUs (AMD EPYC).", "ωB97X-D3(BJ) relaxations and vibrations, and single points in four functionals, in PySCF (8 atoms): 100 s on 4 vCPUs (AMD EPYC).", "search over shapes, conformers and spins, with the learned potential OrbMol-v2 (27 atoms): 213 s on 16 vCPUs (AMD EPYC).", "search for a reaction's path, with the learned potential OrbMol-v2, 2 runs (27 atoms): 1,465 to 2,016 s each on 16 vCPUs (AMD EPYC).", "ωB97X-D3(BJ) saddle search and vibrations, and single points in four functionals, in PySCF (27 atoms): 17,534 s on 32 vCPUs (Intel Xeon)."]}